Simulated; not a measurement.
{"series": "Clean interfaces of conductors with Ru(0001)", "what_changes": "the wire, with the strain and turn that fit the partner to it", "about": "These values are gathered from the members' own records, and the series may have further members that aren't given here. A pair of members is compared in the methods that have both. The methods disagree on it if two put it in opposite orders, each by more than any stated margin, and it's otherwise too close to tell if one is within that margin. Signs are counted likewise. A percentage is null where the mean size is within the margin. Agreement between methods doesn't show that they're right.", "quantities": [{"quantity": "the work of adhesion, in J/m²", "methods_and_checks": ["The other methods are single points on those structures, scaled to their own volumes of the wire. This sort missed its lab check, of works of adhesion. Differences between pairs were off by 1.35 J/m², or 143% of their measured size. Ours was the weakest of the one to three interfaces that we calculated for a pair. Those are at 0 K, and their bare faces can be far more reactive than real ones, while most measurements were made hot."], "members": [{"member": "coincidence interface of Cu(111) with Ru(0001)", "r²SCAN": 3.27, "r²SCAN+rVV10": 3.95, "PBEsol": 3.51, "RPBE": 2.55}, {"member": "coincidence interface of B20 CoSi(001) with Ru(0001)", "note": "The superlattice has an electronic state 0.23 eV below the one in which it was relaxed. The works take that state, with no new relaxation. For the superlattice the DFT code warned of changed_order (in r²SCAN+rVV10) and lost_moment (in PBEsol and RPBE). For the parted cell the DFT code warned of changed_order (in r²SCAN+rVV10), lost_moment (in PBEsol and RPBE) and unconfirmed_state (in r²SCAN and RPBE). For the cell that is parted in the wire the DFT code warned of changed_order (in r²SCAN, r²SCAN+rVV10 and RPBE), lost_moment (in PBEsol and RPBE) and unconfirmed_state (in r²SCAN and r²SCAN+rVV10).", "r²SCAN": 3.57, "r²SCAN+rVV10": 4.25, "PBEsol": 4.02, "RPBE": 3.06}, {"member": "coherent interface of Cu(111) with Ru(0001)", "note": "The partner is strained by up to 6.5%, which a thick film wouldn't be. The searches didn't all end on one form, so a lower one may have been missed. Every layer of the partner has left its own lattice, by 0.38 Å or more, so the values are for that distorted crystal. For the parted cell the DFT code warned of lost_moment (in PBEsol and RPBE).", "r²SCAN": 3.6, "r²SCAN+rVV10": 4.3, "PBEsol": 3.89, "RPBE": 2.84}, {"member": "coincidence interface of NiAl(110) with Ru(0001)", "r²SCAN": 3.7, "r²SCAN+rVV10": 4.31, "PBEsol": 3.94, "RPBE": 3.09}, {"member": "coincidence interface of Si-terminated CoSi2(111) with Ru(0001)", "r²SCAN": 3.85, "r²SCAN+rVV10": 4.47, "PBEsol": 4.1, "RPBE": 3.19}, {"member": "coincidence interface of Al3Sc(111) with Ru(0001)", "r²SCAN": 3.97, "r²SCAN+rVV10": 4.46, "PBEsol": 4.15, "RPBE": 3.33}, {"member": "coincidence interface of tetragonal MoSi2(110) with Ru(0001)", "r²SCAN": 4.24, "r²SCAN+rVV10": 4.9, "PBEsol": 4.57, "RPBE": 3.61}, {"member": "coincidence interface of hcp Co(0001) with Ru(0001)"}, {"member": "coincidence interface of C54 TiSi2(001) with Ru(0001)", "r²SCAN": 4.92, "r²SCAN+rVV10": 5.53, "PBEsol": 5.19, "RPBE": 4.2}, {"member": "coincidence interface of Mo(110) with Ru(0001)", "r²SCAN": 4.95, "r²SCAN+rVV10": 5.67, "PBEsol": 5.21, "RPBE": 4.21}, {"member": "coherent interface of Rh(111) with Ru(0001)", "r²SCAN": 5.1, "r²SCAN+rVV10": 5.93, "PBEsol": 5.48, "RPBE": 4.24}, {"member": "coherent interface of Ir(111) with Ru(0001)", "r²SCAN": 5.48, "r²SCAN+rVV10": 6.35, "PBEsol": 5.82, "RPBE": 4.6}]}]}